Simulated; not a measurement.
{"reaction": "W(OH)2Cl4 + H2O → W(OH)3Cl3 + HCl", "what": "Protolysis in the gas: the OH of H2O takes the place of Cl on W, and that leaves with its H.", "about": "One reaction of two uncharged molecules in the gas. The first is a precursor for atomic layer or chemical vapour deposition, a fragment of one or the product of its earlier exchanges, and the other a co-reactant, etchant, by-product or radical that it may meet. Such reactions run where doses overlap, and are only analogues of those on a surface. The reaction was listed by rule, so the same pair may react faster in another way, and its molecules may never have been made. Each is taken as a monomer, though some, such as BH3 and many of Al's, dimerise. Formulas show which atoms are joined, and no multiple bonds.", "method": {"program": "PySCF 2.15.1, in Gaussian basis sets with density fitting. Elements beyond Kr have scalar-relativistic core potentials, and lighter ones no relativity.", "search": "The learned potential OrbMol-v2 searched each molecule's shapes, conformers and spins. It sought the path from random guesses with the bonds half made, and by drawing the free molecules together, and followed each saddle down on both sides. Isomers of one complex are taken to interconvert freely.", "structures": "The lowest few forms of each molecule and the lowest path's saddles were relaxed in ωB97X-D3(BJ), in def2-TZVP with def2-SVP on C and H. So were that path's intermediates, and the reactants' complex and the deepest one where the potential binds them by over 34 kJ/mol, in one whole spin. That functional also gave the harmonic vibrations (by finite differences), the dipoles, the Mayer bond orders and the Hirshfeld charges, whose free atoms are spherical, spin-restricted Hartree–Fock ones.", "energies": "Single points on those structures in def2-TZVPD, with no counterpoise correction. ωB97M-V is the main method, and each molecule has the spin that is lowest in it. Open shells are unrestricted, and so is a singlet saddle, pair's complex or molecule with a partly filled d shell, where ωB97X-D3(BJ) finds that lower. Those states were tested for stability only in that functional, from which the others start. The d⁰ molecules of Cr, Ru and Os were tested too, unless a doubt says otherwise, but are taken as open shells only where all four functionals prefer that by 8 kJ/mol or more, since exact exchange favours it. Other singlet molecules are restricted and untested. r²SCAN has no exact exchange, and usually puts barriers too low. Spin–orbit coupling is left out, but for the levels of free O, OH and halogen atoms, which are from separate first-order PBE0 runs in our DFT code.", "CCSD(T)": "On restricted Hartree–Fock orbitals with a frozen core, in def2-TZVPP, plus MP2's change on going to def2-QZVPP. It isn't extrapolated to a complete basis. Transition metals' outer s and p shells, and the d shells of Ga to Br and In to I, are correlated in these valence bases with no counterpoise correction, which overbinds their saddles and complexes (by up to 26 kJ/mol, or 39%, in a few tests in MP2).", "thermal_terms": "Ideal gases at 1 bar, of rigid rotors with unscaled harmonic vibrations, each in one conformer. The entropy of modes under about 100 cm⁻¹ is damped by Grimme's formula. All the methods share these terms.", "rates": "Transition-state theory from the free reactants over each saddle, with Eckart's tunnelling. That is in series with their meeting, as hard spheres 5 Å across, and with the products' parting, by detailed balance with such a meeting (or for a single product, with its falling apart at kT/h). They're forward rates, in the limit of high pressure, with any complex in a steady state. An error of 10 kJ/mol changes one eightfold at 300 °C. The shared entropies' error can be tenfold too, and isn't in the spread."}, "known_errors": ["Against measurements on small molecules, ωB97M-V missed three of our five marks. Its reaction enthalpies are off by 7 kJ/mol on average (8%) in 27 cases with no transition metal, which passed, and by 20 (24%) in 14 with one, which missed. Its 16 rates of abstraction are off threefold on average, which passed. Its 12 other rates are off twentyfold, and their changes between like cases by 106%, which missed. The worst are its only two of transition metals: Ti(NMe2)4 with NH3 is ten million times too slow, for no known reason, and Fe(CO)4 with H2, which changes spin, 20,000 times too fast. Its 20 activation energies are off by 7 kJ/mol (42%), which missed. In that order CCSD(T), which lacks that Ti case, is off by 6%, 16%, elevenfold, eightfold and 21%. Four more cases have no calculated rate. Nearly all the rates are of silanes and germanes, and none is of Mo, W, Ru, Rh or Ir, nor of an exchange between centres, a silylation, an addition to an oxo or a transfer of O.", "In 47 random cases with a rate, most of them small, a separate search from other random starts gave one over ten times higher in 1 (2%), by 300,000 times, and over ten times lower in 2.", "DFT refines only the potential's lowest saddle for a stage, unless that fails. "], "molecules": {"W(OH)2Cl4": {"spin": "singlet", "reacting_bonds": ["W–Cl 2.27 Å, order 1.14"], "charges_e": ["W +0.69"], "dipole_D": 1.12, "symmetry_number": 2}, "H2O": {"spin": "singlet", "reacting_bonds": ["H–O 0.96 Å, order 1.00"], "dipole_D": 2.05, "symmetry_number": 2}, "W(OH)3Cl3": {"spin": "singlet", "reacting_bonds": ["W–O 1.85 Å, order 1.23"], "charges_e": ["W +0.75"], "dipole_D": 0.56, "symmetry_number": 1}, "HCl": {"spin": "singlet", "reacting_bonds": ["H–Cl 1.28 Å, order 0.99"], "dipole_D": 1.26, "symmetry_number": 1}}, "reaction_enthalpy_at_298_K_kJ_mol": {"ωB97M-V": -15.5, "PW6B95-D3(BJ)": -4.7, "PBE0-D3(BJ)": -3.8, "r²SCAN-D4": -8.2, "CCSD(T)": -10.9, "range": "11.7 kJ/mol, 136% of their mean size", "signs": "agree"}, "of_which_zero_point_kJ_mol": -5.9, "reaction_entropy_at_298_K_J_mol_K": -0.9, "ωB97M-V_reaction_free_energy_at_1_bar_kJ_mol": {"100 °C": -15.3, "200 °C": -15.6, "300 °C": -16.0, "400 °C": -16.5}, "paths": [{"whole_spin": "singlet", "tries": 312, "path": "The lowest found. A lower one may exist.", "stages": [{"saddle_between": "the reactants' complex and the products' complex, by descents in DFT", "imaginary_mode_cm-1": "631i", "enthalpy_over_the_free_reactants_at_298_K_kJ_mol": {"ωB97M-V": 60.8, "PW6B95-D3(BJ)": 67.1, "PBE0-D3(BJ)": 64.1, "r²SCAN-D4": 54.1, "CCSD(T)": 62.8, "range": "13.0 kJ/mol, 21% of their mean size", "signs": "agree"}, "of_which_zero_point_kJ_mol": 0.6, "entropy_at_298_K_J_mol_K": -158.1, "parting": ["W–Cl 2.79 Å, order 0.46", "H–O 1.37 Å, order 0.22"], "forming": ["W–O 2.02 Å, order 0.86", "H–Cl 1.41 Å, order 0.69"], "charge_on_the_first_reactants_atoms_e": -0.02, "structure_Å": "W 0.00 0.00 0.00; Cl -1.42 1.00 1.50; Cl -0.09 -2.06 1.23; Cl -1.57 1.31 -1.89; Cl 0.99 -1.01 -1.80; O 0.78 1.64 -0.42; H 1.60 1.83 0.07; O 1.53 0.04 1.11; H 1.65 -0.72 1.69; O -1.66 -0.95 -0.65; H -2.09 0.08 -1.43; H -2.07 -1.60 -0.07"}], "lowest_complexes_found": [{"what": "the reactants' complex", "enthalpy_over_the_free_reactants_at_298_K_kJ_mol": {"ωB97M-V": -49.6, "PW6B95-D3(BJ)": -46.3, "PBE0-D3(BJ)": -51.7, "r²SCAN-D4": -53.1, "range": "6.8 kJ/mol, 14% of their mean size", "signs": "agree"}, "entropy_at_298_K_J_mol_K": -125.1, "parting": ["W–Cl 2.39 Å, order 0.89", "H–O 0.97 Å, order 0.97"], "forming": ["W–O 3.79 Å, order 0.03", "H–Cl 2.61 Å, order 0.04"], "other_bonds_between_the_two": ["H–O 1.55 Å, order 0.20"], "charge_on_the_first_reactants_atoms_e": -0.13}]}], "rates": {"°C": [100, 200, 300, 400], "log10_rate_constant_cm3_per_molecule_and_s": {"ωB97M-V": [-23.1, -21.1, -19.9, -18.9], "PW6B95-D3(BJ)": [-24.0, -21.8, -20.4, -19.4], "PBE0-D3(BJ)": [-23.5, -21.5, -20.2, -19.2], "r²SCAN-D4": [-22.1, -20.4, -19.2, -18.4], "CCSD(T)": [-23.4, -21.4, -20.0, -19.1], "range": [1.9, 1.4, 1.2, 1.0]}, "ωB97M-V_log10_chance_per_collision": [-13.8, -11.9, -10.7, -9.8], "ωB97M-V_limited_at_300_°C_by": "a saddle", "ωB97M-V_tunnelling_factor_at_the_highest_saddle": [1.3, 1.2, 1.1, 1.1]}, "run_times": ["search over shapes, conformers and spins, with the learned potential OrbMol-v2, 4 runs (2 to 10 atoms): 10 to 67 s each on 4 vCPUs (AMD EPYC, Intel Xeon).", "ωB97X-D3(BJ) relaxations and vibrations, and single points in four functionals, in PySCF, 2 runs (9 to 10 atoms): 1,189 to 1,810 s each on 8 vCPUs (AMD EPYC).", "ωB97X-D3(BJ) relaxations and vibrations, and single points in four functionals, in PySCF, 2 runs (2 to 3 atoms): 8 to 18 s each on 4 vCPUs (AMD EPYC).", "search for a reaction's path, with the learned potential OrbMol-v2, 2 runs (12 atoms): 191 to 568 s each on 16 vCPUs (AMD EPYC, Intel Xeon).", "ωB97X-D3(BJ) saddle search and vibrations, and single points in four functionals, in PySCF (12 atoms): 2,052 s on 16 vCPUs (AMD EPYC).", "ωB97X-D3(BJ) relaxation of a complex, its vibrations, and single points in four functionals, in PySCF (12 atoms): 1,711 s on 16 vCPUs (AMD EPYC).", "CCSD(T) in a triple-zeta basis, and MP2 in that and a quadruple-zeta one, in PySCF (12 atoms): 2,868 s on 32 vCPUs (AMD EPYC).", "CCSD(T) in a triple-zeta basis, and MP2 in that and a quadruple-zeta one, in PySCF, 2 runs (9 to 10 atoms): 1,752 to 2,254 s each on 16 vCPUs (AMD EPYC).", "CCSD(T) in a triple-zeta basis, and MP2 in that and a quadruple-zeta one, in PySCF, 2 runs (2 to 3 atoms): 4 to 5 s each on 4 vCPUs (AMD EPYC)."]}